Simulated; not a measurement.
{"material": "R-3c AlF₃(0001) on P-3m1 ZrS₂(0001)", "family": "junctions of semiconductors and insulators", "design": {"substrate": "ZrS2", "film": "AlF3", "fit": 1}, "method": "One abrupt interface between two stoichiometric slabs in vacuum, at 0 K, with the film strained to the substrate. Indices are on the axes of each space group's standard setting. Each crystal was relaxed beforehand in r²SCAN+rVV10 in VASP. The learned potential PET-MAD ranked its faces and endings, and with D3 chose the arrangement, and but for magnetic metals and some other magnets set the film's thinning and inner displacements and each slab's far face, which DFT holds as they are. r²SCAN+rVV10 in our DFT code (PAW, 480 eV, dipole correction) relaxed up to 6 Å on each side of the interface, and the same atoms of each slab alone, for up to three pairs of endings. The values are those of the pair with the highest work of separation less the cost of its two cuts, which is the potential's less what the bare slabs gain in DFT. Band edges are those of the unstrained bulk crystals in HSE06, plus any spin–orbit shift from r²SCAN in VASP, lined up by the atoms' potentials in each slab's middle, and followed to the interface along any field there.", "check_against_measurements": {"summary": "The valence offsets were compared with published measurements on 103 pairs, whatever face was measured, and the conduction offsets on 40, many of them derived from measured gaps. They were 0.91 and 0.93 eV off (root mean square). Half of the valence offsets were within 0.38 eV, but 19 missed by over 1 eV, and the worst by 3.9 eV. Sorted afterwards, those with a face that is said to be made neutral by a partly filled plane, or with a warning of a field, did no better than predicting no change, and those with a gap of over 6 eV were about 1.2 eV off. The work and the dipole are unchecked. About a fifth of the library was added after this comparison: most of its magnets, ordered alloys and semimetals, every crystal of over 24 atoms, and those with Pr, Nd or a noble gas.", "properties": {"valence offset": {"bar": "missed, with a mean error in a change of 0.92 eV, against a bar of 0.35 and 1.76 for predicting no change", "least_change_taken_as_resolved": "0.95 eV"}, "conduction offset": {"bar": "missed, with a mean error in a change of 0.70 eV, against a bar of 0.35 and 1.42 for predicting no change", "least_change_taken_as_resolved": "0.95 eV"}}}, "known_limit": "Our DFT code often warns that a k-mesh, which is shifted off Γ, lacks the crystal's symmetry. For 107 bulk crystals with that warning, the HSE06 gaps were within 0.1 eV of VASP's. Its effect on the slabs is untested.", "warnings": ["Nothing tests how far the two crystals would react in time, or whether this interface could be grown. Other faces, endings or oxygen contents can give very different values."], "caution": "Some of these results are doubtful; see the notes after them.", "substrate": {"formula": "ZrS2", "space_group": "P-3m1", "lattice_lengths_A": [3.678, 3.678, 5.856], "face": "(0001)", "cells_in_the_ending": 1, "outer_planes_before_relaxing": "S, Zr at 1.4 Å, S at 2.9 Å", "on_the_relaxed_bare_face": "each element's outermost atom lies at a depth of 0.0 Å for S and 1.4 Å for Zr", "hse06_gap_eV": 1.67, "r2scan_rvv10_gap_without_spin_orbit_coupling_eV": 1.17, "spin_orbit_coupling_included": true, "bare_ionisation_energy_eV": 6.84, "bare_electron_affinity_eV": 5.17}, "film": {"formula": "AlF3", "space_group": "R-3c", "lattice_lengths_A": [4.795, 4.795, 12.48], "face": "(0001)", "cells_in_the_ending": 2, "outer_planes_before_relaxing": "F₃, Al₂ at 1.0 Å, F₆ at 2.1 Å", "on_the_relaxed_bare_face": "each element's outermost atom lies at a depth of 0.0 Å for F and 1.4 Å for Al", "note": "The lattice lengths are the unstrained crystal's, and the bare levels the strained film's.", "hse06_gap_eV": 10.75, "r2scan_rvv10_gap_without_spin_orbit_coupling_eV": 9.22, "spin_orbit_coupling_included": false, "bare_ionisation_energy_eV": 14.45, "bare_electron_affinity_eV": 3.7}, "fit": "4 cells of AlF₃(0001) on 7 of ZrS₂(0001), with [11-20] along [5-4-10], in 82.0 Å² and 228 atoms; the film is strained by +1.5% and +1.5% in the plane and −1.1% along its normal", "values": {"valence_offset_eV": -7.54, "conduction_offset_eV": 1.54, "work_of_separation_J_per_m2": 0.15, "shortest_distance_across_A": 2.97, "interface_dipole_eV": 0.06, "alignment": "straddling (type I), with the lower conduction edge in ZrS₂ and the higher valence edge in ZrS₂"}, "standard_errors": {"work_of_separation_J_per_m2": 0.03, "valence_offset_eV": 0.44, "conduction_offset_eV": 0.44, "interface_dipole_eV": 0.08, "shortest_distance_across_A": 0.06}, "definitions": {"valence_offset_eV": "The film's valence edge less the substrate's.", "conduction_offset_eV": "The film's conduction edge less the substrate's.", "work_of_separation_J_per_m2": "The energy to part the interface into two relaxed slabs, with the film still strained.", "shortest_distance_across_A": "The shortest distance between an atom of the substrate and one of the film.", "interface_dipole_eV": "How far joining raises the film's levels against the substrate's, from where a common vacuum level puts them.", "standard_errors": "Rough allowances for tied endings, a field in a slab, charge in r²SCAN's bands or a semimetal's gap on the k-mesh. They aren't statistical, and leave out the method's own error."}, "search": ["the learned potential PET-MAD, with D3's dispersion, relaxed 64 placings of 2 pairs of endings, and has a work of separation of 0.19 J/m² for this one", "ZrS₂ ends, before relaxing and in one cell of its face, in S, Zr at 1.4 Å, S at 2.9 Å", "AlF₃(0001) is made neutral by a partly filled outer plane, and ends, before relaxing and in 2 cells of its face, in F₃, Al₂ at 1.0 Å, F₆ at 2.1 Å"], "other_endings": ["in the same DFT with AlF₃ ending in F, Al at 1.0 Å, F₅ at 2.1 Å, which ranks 0.02 J/m² behind: valence offset −6.66 eV, conduction offset +2.41 eV, dipole −0.09 eV and work of separation 0.09 J/m², with a bare ionisation energy of 13.41 eV for AlF₃ and F–S nearest across (its joined cell's furthest atom, of F, moved 1.52 Å; less sure, for a rearranged joined cell and a rearranged bare slab)", "another pair of endings ties with the first, in this ranking or in the potential's alone, so its values could have come first"], "bonding": "shortest distance across 2.97 Å (F–S, the film's atom first); contacts within 1.17 times their covalent radii and 0.7 Å of both atoms' shortest: none", "structure": {"cell_A": [[-1.839, 9.555, 0.0], [-7.356, -6.37, 0.0], [0.0, 0.0, 56.0]], "symbols": "S Zr S S Zr S S Zr S S Zr S S Zr S S Zr S S Zr S S Zr S S Zr S S Zr S S Zr S S Zr S S Zr S S Zr S S Zr S S Zr S S Zr S S Zr S S Zr S S Zr S S Zr S S Zr S S Zr S S Zr S S Zr S S Zr S S Zr S S Zr S F F F Al Al F F F F F F Al Al F F F F F F Al Al F F F F F F Al Al F F F F F F Al Al F F F F F F Al Al F F F F F F Al Al F F F F F F Al Al F F F F F F Al Al F F F F F F Al Al F F F F F F Al Al F F F F F F Al Al F F F F F F Al Al F F F F F F Al Al F F F F F F Al Al F F F F F F Al Al F F F F F F Al Al F F F F F F Al Al F F F", "substrate_atoms": 84, "positions_from_the_learned_potential_A": [[-3.68, -2.13, 6.95], [-5.52, -3.2, 8.39], [-5.52, -1.07, 9.82], [-3.68, -2.12, 12.74], [-5.52, -3.19, 14.18], [-5.52, -1.06, 15.62], [-3.68, -2.12, 18.6], [-5.52, -3.19, 20.04], [-5.52, -1.06, 21.48], [-3.65, -2.15, 24.42], [-5.49, -3.2, 25.9], [-5.49, -1.05, 27.26], [-5.52, 1.05, 6.95], [-7.36, -0.01, 8.39], [-7.36, 2.12, 9.82], [-5.52, 1.06, 12.74], [-7.36, -0.0, 14.18], [-7.36, 2.12, 15.62], [-5.52, 1.06, 18.6], [-7.36, -0.0, 20.04], [-7.36, 2.12, 21.48], [-5.49, 1.06, 24.39], [-7.33, -0.02, 25.81], [-7.33, 2.09, 27.28], [-1.84, 1.05, 6.95], [-3.68, -0.01, 8.39], [-3.68, 2.12, 9.82], [-1.84, 1.06, 12.74], [-3.68, -0.0, 14.18], [-3.68, 2.12, 15.62], [-1.84, 1.06, 18.6], [-3.68, -0.0, 20.04], [-3.68, 2.12, 21.48], [-1.8, 1.04, 24.4], [-3.65, -0.01, 25.83], [-3.66, 2.12, 27.25], [-3.68, 4.24, 6.95], [-5.52, 3.17, 8.39], [-5.52, 5.3, 9.82], [-3.68, 4.25, 12.74], [-5.52, 3.19, 14.18], [-5.52, 5.31, 15.62], [-3.68, 4.25, 18.6], [-5.52, 3.19, 20.04], [-5.52, 5.31, 21.48], [-3.66, 4.25, 24.41], [-5.5, 3.17, 25.87], [-5.49, 5.3, 27.31], [-7.36, 4.24, 6.95], [-1.84, 9.54, 8.39], [-7.36, -4.25, 9.82], [-7.36, 4.25, 12.74], [0.0, 0.0, 14.18], [-7.36, -4.25, 15.62], [-7.36, 4.25, 18.6], [0.0, 0.0, 20.04], [-7.36, -4.25, 21.48], [-7.34, 4.24, 24.43], [-9.17, 3.17, 25.89], [-7.34, -4.25, 27.3], [-7.36, -2.13, 6.95], [-1.84, 3.17, 8.39], [-1.84, 5.3, 9.82], [-7.36, -2.12, 12.74], [-1.84, 3.19, 14.18], [-1.84, 5.31, 15.62], [-7.36, -2.12, 18.6], [-1.84, 3.19, 20.04], [-1.84, 5.31, 21.48], [-7.31, -2.15, 24.4], [-1.82, 3.17, 25.84], [-1.79, 5.29, 27.26], [-1.84, 7.42, 6.95], [-3.68, 6.36, 8.39], [-1.84, -1.07, 9.82], [-1.84, 7.43, 12.74], [-3.68, 6.37, 14.18], [-1.84, -1.06, 15.62], [-1.84, 7.43, 18.6], [-3.68, 6.37, 20.04], [-1.84, -1.06, 21.48], [-1.83, 7.43, 24.41], [-3.65, 6.36, 25.87], [-1.83, -1.07, 27.3], [-7.77, 0.31, 49.05], [-5.85, 3.71, 48.41], [-3.27, 3.27, 48.9], [-7.76, 0.32, 47.44], [-4.35, 3.53, 47.68], [-4.98, 2.27, 46.57], [-4.6, 4.92, 46.55], [-5.39, -4.63, 46.54], [-0.43, 0.7, 46.64], [-8.42, 1.71, 46.67], [-2.72, 3.33, 46.49], [-4.96, 0.85, 45.51], [-2.35, 8.78, 45.54], [-5.97, 4.15, 44.5], [-6.26, 1.61, 44.5], [-3.71, 1.58, 44.46], [-2.26, 7.32, 44.5], [-1.68, 0.03, 44.46], [-8.33, 3.13, 44.55], [-6.86, 2.97, 43.47], [-2.25, 1.39, 43.44], [-4.08, 4.99, 42.42], [-2.82, 2.75, 42.42], [-5.39, 2.78, 42.42], [-7.76, 1.8, 42.42], [-7.42, 4.35, 42.42], [-0.79, 1.18, 42.42], [-4.1, 3.51, 41.39], [-7.78, 0.32, 41.39], [-4.11, 2.02, 40.37], [-5.37, 4.26, 40.36], [-2.81, 4.23, 40.36], [-6.87, -5.94, 40.37], [-1.7, 7.45, 40.36], [-6.49, 1.05, 40.36], [-5.02, 0.85, 39.33], [-2.26, 8.82, 39.33], [-3.16, 7.64, 38.31], [-0.98, 0.63, 38.3], [-4.47, 5.43, 38.3], [-6.84, 4.46, 38.31], [-5.58, 2.22, 38.3], [-8.15, 2.24, 38.3], [-2.26, 1.38, 37.28], [-6.86, 2.97, 37.28], [-3.19, 4.68, 36.25], [-3.53, 2.14, 36.25], [-1.89, 6.89, 36.24], [-6.87, 1.49, 36.25], [-8.13, 3.73, 36.25], [-5.57, 3.7, 36.24], [-4.09, 3.51, 35.22], [-7.78, 0.32, 35.25], [-0.43, 0.77, 34.17], [-8.34, 1.69, 34.22], [-2.63, 3.34, 34.12], [-4.98, 2.34, 34.15], [-4.67, 4.89, 34.18], [-7.24, 4.88, 34.21], [-2.17, 8.84, 33.18], [-5.1, 0.86, 33.13], [-2.2, 7.36, 32.06], [-1.63, -0.05, 32.04], [-8.26, 3.15, 32.18], [-5.9, 4.23, 32.09], [-6.37, 1.63, 32.12], [-3.74, 1.57, 32.07], [-3.21, 6.18, 31.31], [-6.7, 3.06, 31.01], [-7.72, 3.77, 29.9], [-3.25, 6.27, 29.69], [-5.36, 2.65, 30.09], [-6.85, -4.47, 49.05], [-4.93, -1.07, 48.41], [-2.35, -1.5, 48.9], [-6.84, -4.46, 47.44], [-3.43, -1.25, 47.68], [-4.06, -2.51, 46.57], [-3.68, 0.14, 46.55], [-6.31, 0.15, 46.54], [-1.35, 5.48, 46.64], [-7.5, -3.07, 46.67], [-1.8, -1.45, 46.49], [-5.88, 5.63, 45.51], [-1.43, 4.0, 45.54], [-5.05, -0.63, 44.5], [-5.34, -3.17, 44.5], [-4.63, 6.36, 44.46], [-1.34, 2.54, 44.5], [-2.6, 4.81, 44.46], [-7.41, -1.65, 44.55], [-5.94, -1.81, 43.47], [-3.17, 6.17, 43.44], [-3.16, 0.21, 42.42], [-3.74, 7.53, 42.42], [-4.47, -2.0, 42.42], [-6.84, -2.98, 42.42], [-6.5, -0.43, 42.42], [-1.71, 5.96, 42.42], [-3.18, -1.27, 41.39], [-6.86, -4.46, 41.39], [-3.19, -2.76, 40.37], [-4.45, -0.52, 40.36], [-1.89, -0.55, 40.36], [-7.79, -1.16, 40.37], [-0.78, 2.67, 40.36], [-5.57, -3.73, 40.36], [-5.94, 5.63, 39.33], [-1.34, 4.04, 39.33], [-2.24, 2.86, 38.31], [-1.9, 5.41, 38.3], [-3.55, 0.65, 38.3], [-5.92, -0.32, 38.31], [-4.66, -2.55, 38.3], [-7.23, -2.53, 38.3], [-3.18, 6.16, 37.28], [-5.94, -1.8, 37.28], [-2.27, -0.1, 36.25], [-4.45, 6.92, 36.25], [-0.97, 2.11, 36.24], [-5.95, -3.29, 36.25], [-7.21, -1.05, 36.25], [-4.65, -1.08, 36.24], [-3.18, -1.26, 35.22], [-6.86, -4.46, 35.25], [-1.36, 5.55, 34.18], [-7.42, -3.1, 34.21], [-1.7, -1.44, 34.13], [-4.09, -2.44, 34.19], [-3.77, 0.08, 34.13], [-6.33, 0.13, 34.19], [-1.26, 4.08, 33.17], [-5.99, 5.63, 33.19], [-1.3, 2.6, 32.06], [-2.56, 4.75, 32.0], [-7.33, -1.59, 32.21], [-5.12, -0.53, 32.02], [-5.44, -3.23, 32.15], [-4.67, 6.4, 32.16], [-2.23, 1.38, 31.28], [-5.78, -1.87, 31.01], [-6.95, -1.92, 29.83], [-2.13, 1.33, 29.67], [-4.33, -2.0, 30.18]], "relaxed_positions_A": [[-3.68, -2.13, 6.95], [-5.52, -3.2, 8.39], [-5.52, -1.07, 9.82], [-3.68, -2.12, 12.74], [-5.52, -3.19, 14.18], [-5.52, -1.06, 15.62], [-3.68, -2.12, 18.6], [-5.52, -3.19, 20.04], [-5.52, -1.06, 21.48], [-3.65, -2.14, 24.43], [-5.49, -3.19, 25.89], [-5.49, -1.05, 27.29], [-5.52, 1.05, 6.95], [-7.36, -0.01, 8.39], [-7.36, 2.12, 9.82], [-5.52, 1.06, 12.74], [-7.36, 0.0, 14.18], [-7.36, 2.12, 15.62], [-5.52, 1.06, 18.6], [-7.36, 0.0, 20.04], [-7.36, 2.12, 21.48], [-5.49, 1.06, 24.41], [-7.33, -0.01, 25.83], [-7.33, 2.1, 27.31], [-1.84, 1.05, 6.95], [-3.68, -0.01, 8.39], [-3.68, 2.12, 9.82], [-1.84, 1.06, 12.74], [-3.68, 0.0, 14.18], [-3.68, 2.12, 15.62], [-1.84, 1.06, 18.6], [-3.68, 0.0, 20.04], [-3.68, 2.12, 21.48], [-1.8, 1.05, 24.41], [-3.66, -0.0, 25.84], [-3.66, 2.12, 27.27], [-3.68, 4.24, 6.95], [-5.52, 3.17, 8.39], [-5.52, 5.3, 9.82], [-3.68, 4.25, 12.74], [-5.52, 3.19, 14.18], [-5.52, 5.31, 15.62], [-3.68, 4.25, 18.6], [-5.52, 3.19, 20.04], [-5.52, 5.31, 21.48], [-3.66, 4.25, 24.42], [-5.5, 3.18, 25.86], [-5.49, 5.3, 27.32], [-7.36, 4.24, 6.95], [-1.84, 9.54, 8.39], [-7.36, -4.25, 9.82], [-7.36, 4.25, 12.74], [0.0, 0.0, 14.18], [-7.36, -4.25, 15.62], [-7.36, 4.25, 18.6], [0.0, 0.0, 20.04], [-7.36, -4.25, 21.48], [-7.34, 4.24, 24.44], [-9.17, 3.18, 25.88], [-7.34, -4.25, 27.31], [-7.36, -2.13, 6.95], [-1.84, 3.17, 8.39], [-1.84, 5.3, 9.82], [-7.36, -2.12, 12.74], [-1.84, 3.19, 14.18], [-1.84, 5.31, 15.62], [-7.36, -2.12, 18.6], [-1.84, 3.19, 20.04], [-1.84, 5.31, 21.48], [-7.32, -2.14, 24.41], [-1.81, 3.17, 25.84], [-1.79, 5.29, 27.28], [-1.84, 7.42, 6.95], [-3.68, 6.36, 8.39], [-1.84, -1.07, 9.82], [-1.84, 7.43, 12.74], [-3.68, 6.37, 14.18], [-1.84, -1.06, 15.62], [-1.84, 7.43, 18.6], [-3.68, 6.37, 20.04], [-1.84, -1.06, 21.48], [-1.83, 7.43, 24.43], [-3.65, 6.36, 25.88], [-1.83, -1.06, 27.31], [-7.78, 0.31, 49.09], [-5.86, 3.71, 48.45], [-3.28, 3.27, 48.93], [-7.77, 0.32, 47.47], [-4.36, 3.52, 47.71], [-4.99, 2.26, 46.6], [-4.61, 4.92, 46.59], [-5.4, -4.63, 46.57], [-0.44, 0.7, 46.67], [-8.43, 1.71, 46.7], [-2.73, 3.33, 46.53], [-4.97, 0.85, 45.55], [-2.36, 8.78, 45.58], [-5.98, 4.15, 44.53], [-6.28, 1.61, 44.53], [-3.72, 1.58, 44.5], [-2.27, 7.32, 44.53], [-1.69, 0.03, 44.49], [-8.34, 3.13, 44.58], [-6.88, 2.97, 43.5], [-2.27, 1.39, 43.47], [-4.09, 4.99, 42.46], [-2.83, 2.75, 42.45], [-5.4, 2.77, 42.45], [-7.77, 1.8, 42.46], [-7.43, 4.35, 42.45], [-0.81, 1.18, 42.45], [-4.11, 3.5, 41.43], [-7.79, 0.32, 41.43], [-4.12, 2.02, 40.4], [-5.39, 4.26, 40.4], [-2.82, 4.23, 40.39], [-6.88, -5.94, 40.4], [-1.71, 7.45, 40.4], [-6.5, 1.05, 40.39], [-5.03, 0.85, 39.37], [-2.27, 8.82, 39.37], [-3.17, 7.64, 38.34], [-0.99, 0.63, 38.34], [-4.48, 5.43, 38.34], [-6.85, 4.46, 38.34], [-5.59, 2.22, 38.34], [-8.16, 2.24, 38.34], [-2.27, 1.38, 37.31], [-6.87, 2.97, 37.31], [-3.2, 4.68, 36.28], [-3.55, 2.14, 36.28], [-1.9, 6.88, 36.28], [-6.88, 1.49, 36.28], [-8.14, 3.73, 36.28], [-5.58, 3.7, 36.28], [-4.1, 3.51, 35.23], [-7.79, 0.32, 35.26], [-0.43, 0.75, 34.21], [-8.37, 1.68, 34.25], [-2.64, 3.36, 34.16], [-4.98, 2.33, 34.19], [-4.69, 4.89, 34.24], [-7.24, 4.88, 34.25], [-2.19, 8.84, 33.18], [-5.11, 0.86, 33.14], [-2.24, 7.36, 32.09], [-1.64, -0.02, 32.08], [-8.27, 3.13, 32.19], [-5.89, 4.21, 32.17], [-6.39, 1.64, 32.18], [-3.75, 1.57, 32.11], [-3.23, 6.18, 31.31], [-6.69, 3.09, 31.04], [-7.65, 3.96, 30.01], [-3.27, 6.24, 29.71], [-5.35, 2.63, 30.17], [-6.86, -4.47, 49.09], [-4.94, -1.07, 48.45], [-2.36, -1.5, 48.93], [-6.85, -4.46, 47.47], [-3.44, -1.25, 47.71], [-4.07, -2.51, 46.6], [-3.69, 0.14, 46.59], [-6.32, 0.15, 46.57], [-1.36, 5.48, 46.67], [-7.51, -3.07, 46.7], [-1.81, -1.45, 46.53], [-5.89, 5.63, 45.55], [-1.44, 4.0, 45.58], [-5.06, -0.63, 44.53], [-5.36, -3.17, 44.53], [-4.64, 6.36, 44.5], [-1.35, 2.54, 44.53], [-2.61, 4.81, 44.49], [-7.42, -1.65, 44.58], [-5.96, -1.81, 43.5], [-3.19, 6.17, 43.47], [-3.17, 0.21, 42.46], [-3.75, 7.53, 42.45], [-4.48, -2.0, 42.45], [-6.85, -2.98, 42.46], [-6.51, -0.43, 42.45], [-1.73, 5.96, 42.45], [-3.19, -1.27, 41.43], [-6.87, -4.46, 41.43], [-3.2, -2.76, 40.4], [-4.47, -0.52, 40.4], [-1.9, -0.55, 40.39], [-7.8, -1.16, 40.4], [-0.79, 2.67, 40.4], [-5.58, -3.73, 40.39], [-5.95, 5.63, 39.37], [-1.35, 4.04, 39.37], [-2.26, 2.86, 38.34], [-1.91, 5.41, 38.34], [-3.56, 0.65, 38.34], [-5.93, -0.32, 38.34], [-4.67, -2.55, 38.34], [-7.24, -2.53, 38.34], [-3.19, 6.16, 37.31], [-5.95, -1.8, 37.31], [-2.28, -0.1, 36.28], [-4.47, 6.92, 36.28], [-0.98, 2.11, 36.28], [-5.96, -3.29, 36.28], [-7.22, -1.05, 36.28], [-4.66, -1.08, 36.28], [-3.19, -1.26, 35.23], [-6.87, -4.46, 35.26], [-1.36, 5.53, 34.22], [-7.45, -3.11, 34.25], [-1.72, -1.43, 34.17], [-4.1, -2.44, 34.22], [-3.79, 0.07, 34.16], [-6.33, 0.14, 34.24], [-1.27, 4.08, 33.17], [-6.0, 5.63, 33.22], [-1.32, 2.59, 32.09], [-2.57, 4.76, 32.04], [-7.34, -1.58, 32.26], [-5.14, -0.53, 32.06], [-5.45, -3.24, 32.2], [-4.67, 6.37, 32.21], [-2.25, 1.38, 31.29], [-5.74, -1.9, 31.04], [-6.94, -2.03, 29.9], [-2.14, 1.31, 29.69], [-4.25, -2.02, 30.3]], "largest_force_eV_per_A": 0.074}, "notes_on_the_results": {"warnings": ["AlF₃'s bare levels, and so the dipole, are those of its partly filled plane, and may be far from a real surface's. So may the line-up, where the crystals hardly bond.", "The joined cell has rearranged, moving an atom of F in AlF₃ by 1.7 Å, and another search could end elsewhere.", "Alone, the slab of AlF₃ has rearranged, moving an atom of F by 1.6 Å, much as in the joined cell. Its bare levels are that slab's, and the work is measured against it."]}, "run_times": ["structure search with the learned potential PET-MAD and D3 (228 atoms): 1,541 s on 16 vCPUs (AMD EPYC).", "r²SCAN+rVV10 potentials and edges of a bulk crystal in our DFT code, 2 runs (3 to 8 atoms): 9 to 11 s each on 16 vCPUs (AMD EPYC, Intel Xeon).", "HSE06 band edges of a bulk crystal in our DFT code, 2 runs (3 to 8 atoms): 8 to 10 s each on 16 vCPUs (AMD EPYC, Intel Xeon).", "r²SCAN+rVV10 relaxation of a slab in our DFT code, 5 runs (84 to 228 atoms): 33 to 639 s each on 16 vCPUs (Intel Xeon).", "r²SCAN+rVV10 single point of a slab in our DFT code, 2 runs (228 atoms): 197 to 207 s each on 60 vCPUs (Intel Xeon).", "r²SCAN+rVV10 single point of a slab in our DFT code, 3 runs (84 to 144 atoms): 86 to 139 s each on 16 vCPUs (Intel Xeon)."]}